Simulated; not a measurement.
{"material": "amorphous Si₆₇La₂₅Ti₈ oxide", "family": "silicate, aluminate and oxynitride glasses", "design": {"Al": 0, "Mg": 0, "Sr": 0, "La": 25, "Y": 0, "Sc": 0, "Ta": 0, "Ti": 8, "nitrogen": 0}, "nominal_atomic_percent": {"Si": 23.3, "La": 8.7, "Ti": 2.78, "O": 65.22}, "method": "One small cell of this glass, which a learned potential quenched from the melt. r²SCAN in the DFT code relaxed the atoms without spin, in a cell whose volume the potential had set, and HSE06 was run on the result. A gap lies between a cell's highest filled and lowest empty levels at Γ, so tail and defect states count. The formation energy is from the elements' crystals and O₂ and N₂ molecules, with no correction. The quench is many orders of magnitude faster than any real melt's, and the glass has no hydrogen or pores, so a deposited film may be denser or lighter. This composition may crystallise or unmix when it is really melted.", "check_against_measurements": "None of these values has been checked against measurements.", "atoms_in_the_cell": {"La": 6, "O": 51, "Si": 18, "Ti": 3}, "shows_crystalline_order": false, "formation_energy_ev_per_atom": -3.123, "r2scan_gap_ev": 3.502, "hse06_gap_ev": 4.801, "relaxation": {"converged": true, "steps": 13, "energy_change_ev": -0.204, "largest_force_left_ev_per_angstrom": 0.046}, "structure_from_the_learned_potential": {"cubic_cell_side_angstrom": 10.494, "positions_angstrom": {"La": [[2.443, 8.357, 4.027], [0.696, 1.801, 5.899], [9.948, 4.669, 8.887], [3.153, 5.555, 0.326], [10.331, 10.048, 1.26], [6.22, 9.039, 2.459]], "O": [[9.372, 6.073, 0.563], [9.568, 5.854, 3.21], [4.504, 7.171, 5.644], [6.199, 1.499, 0.091], [0.162, 4.702, 6.555], [10.217, 2.471, 7.99], [4.001, 5.003, 4.18], [3.819, 2.28, 4.079], [7.429, 5.68, 4.82], [8.369, 1.657, 1.555], [7.682, 8.951, 4.149], [10.247, 3.467, 2.298], [2.826, 8.268, 9.929], [4.439, 10.123, 0.595], [0.893, 9.744, 5.382], [1.059, 4.102, 0.256], [1.207, 1.309, 2.253], [7.395, 5.453, 8.018], [1.193, 8.247, 7.62], [1.316, 6.283, 9.347], [3.45, 2.046, 0.27], [2.493, 1.081, 6.97], [2.815, 5.252, 6.56], [7.728, 3.946, 2.875], [2.767, 3.773, 2.166], [5.343, 7.206, 8.137], [4.242, 7.807, 1.697], [7.24, 6.478, 2.199], [7.571, 2.954, 6.02], [0.677, 1.228, 10.141], [7.116, 7.025, 10.071], [8.215, 3.378, 9.991], [5.182, 5.214, 9.774], [4.025, 9.307, 7.042], [1.576, 6.33, 1.947], [5.337, 4.72, 6.417], [8.987, 1.941, 4.073], [8.67, 0.809, 9.613], [1.742, 3.836, 4.685], [8.316, 8.6, 1.269], [4.556, 0.791, 8.697], [8.076, 0.366, 5.93], [9.227, 8.568, 6.419], [4.451, 10.119, 3.877], [6.575, 8.739, 6.507], [0.223, 8.72, 10.013], [1.405, 6.581, 4.878], [6.397, 1.422, 4.061], [4.954, 1.06, 6.122], [2.09, 9.269, 1.829], [10.405, 0.03, 7.705]], "Si": [[6.232, 6.145, 9.021], [3.935, 0.455, 7.249], [3.341, 8.899, 0.871], [3.1, 3.698, 3.725], [1.396, 5.208, 5.685], [7.677, 1.658, 5.054], [0.205, 9.207, 6.759], [4.831, 1.072, 4.503], [8.85, 2.786, 2.651], [8.094, 7.047, 0.861], [7.905, 9.225, 5.706], [7.783, 1.936, 10.485], [5.134, 8.147, 6.863], [10.133, 1.135, 8.887], [4.637, 1.072, 10.273], [8.005, 5.514, 3.31], [1.331, 7.889, 9.225], [4.159, 5.548, 5.722]], "Ti": [[0.166, 5.291, 1.773], [1.724, 2.428, 1.019], [7.116, 4.697, 6.33]]}}, "structure_relaxed_by_dft": {"cubic_cell_side_angstrom": 10.494, "positions_angstrom": {"La": [[2.46, 8.481, 4.181], [0.717, 1.953, 6.05], [9.896, 4.716, 8.923], [3.1, 5.427, 0.189], [10.312, 9.972, 1.318], [6.237, 9.092, 2.489]], "O": [[9.395, 6.111, 0.544], [9.629, 5.786, 3.205], [4.508, 7.157, 5.584], [6.104, 1.536, 0.148], [0.226, 4.622, 6.547], [10.18, 2.52, 8.103], [4.009, 4.981, 4.123], [3.83, 2.287, 4.126], [7.486, 5.724, 4.807], [8.313, 1.627, 1.561], [7.862, 9.073, 4.08], [10.297, 3.35, 2.207], [2.835, 8.217, 10.019], [4.358, 10.136, 0.687], [0.888, 9.832, 5.458], [0.995, 4.125, 0.197], [1.283, 1.212, 2.263], [7.411, 5.461, 7.938], [1.216, 8.349, 7.672], [1.332, 6.289, 9.241], [3.341, 2.033, 0.178], [2.533, 1.112, 7.015], [2.849, 5.23, 6.519], [7.785, 3.924, 2.89], [2.753, 3.691, 2.137], [5.406, 7.245, 8.067], [4.294, 7.847, 1.805], [7.285, 6.456, 2.2], [7.652, 2.992, 6.0], [0.516, 1.207, 10.251], [7.1, 6.929, 10.056], [8.14, 3.417, 10.068], [5.136, 5.18, 9.608], [4.034, 9.309, 6.939], [1.595, 6.234, 1.866], [5.365, 4.697, 6.336], [9.016, 1.912, 4.059], [8.525, 0.85, 9.587], [1.742, 3.851, 4.639], [8.245, 8.596, 1.201], [4.555, 0.659, 8.74], [8.081, 0.406, 5.961], [9.24, 8.617, 6.448], [4.484, 10.152, 3.945], [6.576, 8.741, 6.315], [0.234, 8.681, 10.075], [1.422, 6.615, 4.901], [6.404, 1.46, 4.096], [4.994, 1.101, 6.179], [2.05, 9.162, 1.924], [10.368, 0.095, 7.771]], "Si": [[6.224, 6.12, 8.951], [3.962, 0.449, 7.261], [3.325, 8.851, 0.971], [3.098, 3.675, 3.691], [1.418, 5.211, 5.664], [7.711, 1.679, 5.046], [0.198, 9.285, 6.827], [4.857, 1.102, 4.563], [8.883, 2.747, 2.625], [8.084, 7.032, 0.833], [7.965, 9.276, 5.66], [7.696, 1.968, 0.015], [5.162, 8.153, 6.774], [10.016, 1.164, 8.961], [4.561, 1.045, 10.308], [8.058, 5.492, 3.294], [1.355, 7.896, 9.257], [4.171, 5.534, 5.652]], "Ti": [[0.185, 5.259, 1.72], [1.632, 2.372, 1.048], [7.13, 4.707, 6.267]]}}, "run_times": ["a learned potential's quench at 7 K/ps in LAMMPS, 4 melts to a run, 4 runs (397 to 402 atoms): 2,738 to 4,315 s each on 4 vCPUs (AMD EPYC).", "a learned potential's quench of 6 small cells in LAMMPS (83 atoms): 227 s on 4 vCPUs (AMD EPYC).", "r²SCAN relaxation, 6 runs (78 to 83 atoms): 73 to 128 s each on 16 vCPUs (AMD EPYC).", "r²SCAN single point, 6 runs (78 to 83 atoms): 6 to 31 s each on 16 vCPUs (AMD EPYC).", "HSE06 single point, 6 runs (78 to 83 atoms): 13 to 71 s each on 16 vCPUs (AMD EPYC, Intel Xeon)."]}